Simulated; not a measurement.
{"material": "Im-3m Nb(110) on Pnma InSbS₃(001)", "family": "metals on semiconductors and insulators", "design": {"substrate": "InSbS3", "film": "Nb", "fit": 1}, "method": "One abrupt interface between two stoichiometric slabs in vacuum, at 0 K, with the film strained to the substrate. Indices are on the axes of each space group's standard setting. Each crystal was relaxed beforehand in r²SCAN+rVV10 in VASP. The learned potential PET-MAD ranked its faces and endings, and with D3 chose the arrangement, and but for magnetic metals and some other magnets set the film's thinning and inner displacements and each slab's far face, which DFT holds as they are. r²SCAN+rVV10 in our DFT code (PAW, 480 eV, dipole correction) relaxed up to 6 Å on each side of the interface, and the same atoms of each slab alone, for up to three pairs of endings. The values are those of the pair with the highest work of separation less the cost of its two cuts, which is the potential's less what the bare slabs gain in DFT. Band edges are those of the unstrained bulk crystals in HSE06, plus any spin–orbit shift from r²SCAN in VASP, lined up by the atoms' potentials in each slab's middle, and followed to the interface along any field there.", "check_against_measurements": {"summary": "The barriers were compared with published measurements on 249 pairs, whatever face was measured and with a pair's two barriers related by its measured gap, and were 0.45 eV off for electrons and 0.53 for holes (root mean square), with the largest misses on wide gaps. Their differences between two substrates under one metal beat predicting none, though for electrons only narrowly without the gaps of over 5 eV, but those between two metals on one substrate didn't: they were 0.44 eV off against 0.38, though 70% of those measured at 0.2 eV or more had the right sign. The works were compared with those of 62 pairs, mostly from liquid drops on ceramics or glass and then raised by 28% (the median by which the solid metals' calculated surface energies exceed their liquids' measured surface tensions), and were 0.76 J/m² too high on average, most of all on nitrides, SiC and diamond, and their differences were worse than predicting none (1.04 against 0.54 J/m²). The dipole is unchecked. Where two metals' barriers were calculated to differ by 0.65 eV or more, the measured difference was typically a third of that, so a ranking of metals is the calculation's, and may not hold in real contacts. The 25 electron barriers that were calculated at 0.6 eV or less, with 1.5 eV or more for holes, were 0.5 eV too low on average. About a fifth of the library was added after this comparison: most of its magnets, ordered alloys and semimetals, every crystal of over 24 atoms, and those with Pr, Nd or a noble gas. Eleven electron barriers with those metals, seven of them Cr's, were then 0.77 eV off, or 0.43 without Cr on BN, which was 2.2 eV too low. Three more were stopped unfinished.", "properties": {"electron barrier": {"bar": "missed, with an error in a change of substrate of 0.63 eV, against a bar of 0.40 and 1.31 for predicting no change", "least_change_taken_as_resolved": "0.65 eV"}, "hole barrier": {"bar": "missed, with an error in a change of substrate of 0.80 eV, against a bar of 0.40 and 1.71 for predicting no change", "least_change_taken_as_resolved": "0.8 eV"}}, "failed": {"a barrier's change between two metals on one substrate": "an error of 0.44 eV, against a bar of 0.40 and 0.38 for predicting no change", "work of separation": "an error in a change of 1.04 J/m², against a bar of 0.45 and 0.54 for predicting no change"}}, "known_limit": "Against measurements of liquid metals on crystals with a gap, this method's works of separation did worse than predicting no change. They are those of ideal, clean faces, and can be many times the measured ones, above all on diamond, SiC and nitrides.", "warnings": ["Nothing tests how far the two crystals would react in time, or whether this interface could be grown. Other faces, endings or oxygen contents can give very different values."], "caution": "Some of these results are doubtful; see the notes after them.", "substrate": {"formula": "InSbS3", "space_group": "Pnma", "lattice_lengths_A": [9.315, 3.827, 13.332], "face": "(001)", "cells_in_the_ending": 1, "outer_planes_before_relaxing": "S, Sb at 0.8 Å, S at 1.2 Å, In at 2.2 Å", "on_the_relaxed_bare_face": "each element's outermost atom lies at a depth of 0.0 Å for S, 0.9 Å for Sb and 2.0 Å for In", "hse06_gap_eV": 2.15, "r2scan_rvv10_gap_without_spin_orbit_coupling_eV": 1.7, "spin_orbit_coupling_included": true, "bare_ionisation_energy_eV": 6.54, "bare_electron_affinity_eV": 4.38}, "film": {"formula": "Nb", "space_group": "Im-3m", "lattice_lengths_A": [3.294, 3.294, 3.294], "face": "(110)", "cells_in_the_ending": 1, "outer_planes_before_relaxing": "Nb, Nb at 2.3 Å", "note": "The lattice lengths are the unstrained crystal's, and the bare levels the strained film's.", "bare_work_function_eV": 4.61}, "fit": "18 cells of Nb(110) on 4 of InSbS₃(001), with [001] along [1-10], in 142.6 Å² and 210 atoms; the film is strained by +4.9% and −1.6% in the plane and −2.3% along its normal", "values": {"electron_barrier_eV": 0.13, "hole_barrier_eV": 2.02, "work_of_separation_J_per_m2": 2.98, "shortest_distance_across_A": 2.4, "interface_dipole_eV": 0.1}, "standard_errors": {}, "definitions": {"electron_barrier_eV": "The substrate's conduction edge less the Fermi level.", "hole_barrier_eV": "The Fermi level less the substrate's valence edge.", "work_of_separation_J_per_m2": "The energy to part the interface into two relaxed slabs, with the film still strained.", "shortest_distance_across_A": "The shortest distance between an atom of the substrate and one of the film.", "interface_dipole_eV": "How far joining raises the film's levels against the substrate's, from where a common vacuum level puts them."}, "search": ["the learned potential PET-MAD, with D3's dispersion, relaxed 32 placings, and has a work of separation of 3.09 J/m² for this one", "InSbS₃ ends, before relaxing and in one cell of its face, in S, Sb at 0.8 Å, S at 1.2 Å, In at 2.2 Å"], "other_endings": [], "bonding": "shortest distance across 2.40 Å (Nb–S, the film's atom first); contacts within 1.17 times their covalent radii and 0.7 Å of both atoms' shortest: Nb–S 19.6 per nm² at 2.40–3.03 Å, Nb–Sb 9.1 per nm² at 2.76–3.17 Å", "structure": {"cell_A": [[3.827, 9.315, 0.0], [-11.481, 9.315, 0.0], [0.0, 0.0, 43.2]], "symbols": "S Sb S In S S In S Sb S S Sb S In S S In S Sb S S Sb S In S S In S Sb S S Sb S In S S In S Sb S S Sb S In S S In S Sb S S Sb S In S S In S Sb S S Sb S In S S In S Sb S S Sb S In S S In S Sb S S Sb S In S S In S Sb S S Sb S In S S In S Sb S S Sb S In S S In S Sb S S Sb S In S S In S Sb S Nb Nb Nb Nb Nb Nb Nb Nb Nb Nb Nb Nb Nb Nb Nb Nb Nb Nb Nb Nb Nb Nb Nb Nb Nb Nb Nb Nb Nb Nb Nb Nb Nb Nb Nb Nb Nb Nb Nb Nb Nb Nb Nb Nb Nb Nb Nb Nb Nb Nb Nb Nb Nb Nb Nb Nb Nb Nb Nb Nb Nb Nb Nb Nb Nb Nb Nb Nb Nb Nb Nb Nb Nb Nb Nb Nb Nb Nb Nb Nb Nb Nb Nb Nb Nb Nb Nb Nb Nb Nb", "substrate_atoms": 120, "positions_from_the_learned_potential_A": [[-8.61, 7.65, 6.68], [-10.52, 9.11, 7.61], [-6.7, 13.84, 7.8], [-4.78, 15.28, 8.69], [-4.78, 10.77, 9.25], [-6.69, 17.09, 9.67], [-6.69, 12.61, 10.03], [-4.78, 14.03, 10.96], [-4.78, 9.54, 11.43], [-6.7, 11.09, 12.17], [-6.7, 15.74, 13.33], [-4.78, 14.21, 14.11], [-4.78, 9.35, 14.52], [-6.7, 17.23, 15.48], [-6.7, 12.49, 15.86], [-4.78, 15.45, 16.31], [-4.78, 10.71, 16.68], [-10.52, 9.28, 17.64], [-6.7, 13.73, 18.05], [-4.78, 12.2, 18.84], [-8.61, 7.54, 19.99], [-10.5, 9.09, 20.66], [-6.73, 14.11, 21.91], [-4.81, 15.76, 22.41], [-4.82, 10.98, 21.86], [-6.68, 17.4, 23.0], [-6.59, 12.02, 23.26], [-8.26, 6.87, 25.67], [-3.25, 10.25, 25.4], [-5.65, 13.04, 25.62], [-4.78, 7.65, 6.68], [-6.69, 9.11, 7.61], [-2.87, 13.84, 7.8], [-4.78, 5.96, 8.69], [-0.96, 10.77, 9.25], [-6.69, 7.77, 9.67], [-2.87, 12.61, 10.03], [-4.78, 4.71, 10.96], [-0.96, 9.54, 11.43], [-2.87, 11.09, 12.17], [-6.7, 6.43, 13.33], [-4.78, 4.9, 14.11], [-0.96, 9.35, 14.52], [-6.7, 7.91, 15.48], [-2.87, 12.49, 15.86], [-4.78, 6.14, 16.31], [-0.96, 10.71, 16.68], [-6.7, 9.28, 17.64], [-2.87, 13.73, 18.05], [-0.96, 12.2, 18.84], [-4.78, 7.54, 19.99], [-6.65, 9.16, 20.6], [-2.87, 14.16, 22.18], [-4.77, 6.54, 22.49], [-0.94, 11.01, 21.88], [-6.7, 8.13, 22.9], [-2.88, 11.88, 23.12], [-4.46, 6.87, 25.75], [0.17, 10.3, 25.33], [-2.08, 13.25, 25.88], [2.87, 7.65, 6.68], [0.96, 9.11, 7.61], [0.96, 4.52, 7.8], [-8.61, 15.28, 8.69], [-8.61, 10.77, 9.25], [0.96, 7.77, 9.67], [0.96, 3.29, 10.03], [-8.61, 14.03, 10.96], [-8.61, 9.54, 11.43], [-10.52, 11.09, 12.17], [0.96, 6.43, 13.33], [-8.61, 14.21, 14.11], [-8.61, 9.35, 14.52], [0.96, 7.91, 15.48], [0.96, 3.18, 15.86], [-8.61, 15.45, 16.31], [-8.61, 10.71, 16.68], [0.96, 9.28, 17.64], [0.96, 4.42, 18.05], [-8.61, 12.2, 18.84], [2.87, 7.54, 19.99], [0.91, 9.14, 20.6], [0.89, 4.9, 22.18], [-8.6, 15.78, 22.39], [-8.59, 10.82, 22.4], [0.98, 8.2, 22.96], [1.0, 2.73, 23.28], [-8.92, 14.84, 25.82], [-6.44, 9.86, 25.33], [-10.15, 11.71, 25.82], [-0.96, 7.65, 6.68], [-2.86, 9.11, 7.61], [-2.87, 4.52, 7.8], [-0.95, 5.96, 8.69], [-0.96, 1.45, 9.25], [-2.87, 7.77, 9.67], [-2.87, 3.29, 10.03], [-0.95, 4.71, 10.96], [2.87, 9.54, 11.43], [0.96, 11.09, 12.17], [-2.87, 6.43, 13.33], [-0.96, 4.9, 14.11], [2.87, 9.35, 14.52], [-2.87, 7.91, 15.48], [-2.87, 3.18, 15.86], [-0.96, 6.14, 16.31], [-0.96, 1.4, 16.68], [-2.87, 9.28, 17.64], [-2.87, 4.42, 18.05], [-0.96, 2.89, 18.84], [-0.96, 7.54, 19.99], [-2.86, 9.17, 20.58], [-2.86, 4.95, 21.97], [-0.99, 6.62, 22.63], [-0.94, 1.54, 22.47], [-2.91, 8.28, 22.95], [-2.91, 2.81, 23.2], [-1.04, 7.16, 25.6], [2.97, 8.99, 25.48], [-2.34, 4.08, 25.64], [-4.23, 14.33, 36.52], [-7.41, 6.57, 34.35], [-4.22, 14.33, 32.05], [-7.43, 6.58, 29.7], [-4.22, 14.35, 27.29], [-5.71, 16.91, 36.52], [-8.9, 9.15, 34.35], [-5.71, 16.92, 32.05], [-8.85, 9.17, 29.75], [-5.8, 17.02, 27.51], [-6.78, 8.12, 36.52], [-6.14, 9.67, 34.35], [-6.77, 8.12, 32.05], [-6.15, 9.67, 29.73], [-6.82, 8.07, 27.33], [1.51, 9.67, 36.52], [-1.67, 1.91, 34.35], [1.52, 9.67, 32.05], [-1.68, 1.96, 29.83], [1.46, 9.72, 27.73], [-11.03, 10.19, 36.52], [-10.39, 11.74, 34.35], [-11.03, 10.19, 32.05], [-10.36, 11.74, 29.82], [-11.02, 10.23, 27.57], [-8.27, 10.7, 36.52], [-7.63, 12.26, 34.35], [-8.26, 10.71, 32.05], [-7.6, 12.26, 29.74], [-8.23, 10.73, 27.48], [-5.5, 11.22, 36.52], [-4.86, 12.78, 34.35], [-5.5, 11.23, 32.05], [-4.88, 12.81, 29.73], [-5.46, 11.37, 27.46], [0.03, 12.26, 36.52], [-3.16, 4.5, 34.35], [0.03, 12.26, 32.05], [-3.15, 4.5, 29.7], [0.07, 12.31, 27.4], [-1.04, 3.46, 36.52], [-0.4, 5.01, 34.35], [-1.03, 3.46, 32.05], [-0.42, 5.03, 29.72], [-0.92, 3.4, 27.49], [-9.75, 13.29, 36.52], [-9.11, 14.85, 34.35], [-9.75, 13.3, 32.05], [-9.09, 14.88, 29.82], [-9.69, 13.33, 27.56], [-6.99, 13.81, 36.52], [-6.35, 15.36, 34.35], [-6.99, 13.81, 32.05], [-6.31, 15.38, 29.74], [-7.01, 13.94, 27.44], [-5.29, 5.53, 36.52], [-4.65, 7.08, 34.35], [-5.28, 5.53, 32.05], [-4.64, 7.1, 29.76], [-5.3, 5.54, 27.57], [-2.52, 6.05, 36.52], [-1.89, 7.6, 34.35], [-2.52, 6.05, 32.05], [-1.9, 7.56, 29.67], [-2.49, 6.01, 27.24], [0.24, 6.56, 36.52], [0.88, 8.12, 34.35], [0.24, 6.57, 32.05], [0.82, 8.09, 29.81], [0.35, 6.5, 27.45], [-8.48, 16.4, 36.52], [-7.84, 17.95, 34.35], [-8.47, 16.4, 32.05], [-7.83, 17.97, 29.86], [-8.48, 16.47, 27.58], [-4.01, 8.63, 36.52], [-3.37, 10.19, 34.35], [-4.01, 8.64, 32.05], [-3.4, 10.13, 29.79], [-4.09, 8.62, 27.42], [-1.25, 9.15, 36.52], [-0.61, 10.71, 34.35], [-1.25, 9.16, 32.05], [-0.64, 10.68, 29.76], [-1.29, 9.04, 27.3], [-2.74, 11.74, 36.52], [-2.1, 13.29, 34.35], [-2.73, 11.74, 32.05], [-2.1, 13.3, 29.82], [-2.7, 11.75, 27.65]], "relaxed_positions_A": [[-8.61, 7.65, 6.68], [-10.52, 9.11, 7.61], [-6.7, 13.84, 7.8], [-4.78, 15.28, 8.69], [-4.78, 10.77, 9.25], [-6.69, 17.09, 9.67], [-6.69, 12.61, 10.03], [-4.78, 14.03, 10.96], [-4.78, 9.54, 11.43], [-6.7, 11.09, 12.17], [-6.7, 15.74, 13.33], [-4.78, 14.21, 14.11], [-4.78, 9.35, 14.52], [-6.7, 17.23, 15.48], [-6.7, 12.49, 15.86], [-4.78, 15.45, 16.31], [-4.78, 10.71, 16.68], [-10.52, 9.28, 17.64], [-6.7, 13.73, 18.05], [-4.78, 12.2, 18.84], [-8.61, 7.54, 19.99], [-10.49, 9.09, 20.75], [-6.72, 14.05, 21.93], [-4.8, 15.69, 22.35], [-4.8, 10.98, 21.86], [-6.66, 17.33, 23.03], [-6.61, 11.93, 23.32], [-8.24, 6.89, 25.74], [-3.32, 10.25, 25.46], [-5.6, 13.08, 25.68], [-4.78, 7.65, 6.68], [-6.69, 9.11, 7.61], [-2.87, 13.84, 7.8], [-4.78, 5.96, 8.69], [-0.96, 10.77, 9.25], [-6.69, 7.77, 9.67], [-2.87, 12.61, 10.03], [-4.78, 4.71, 10.96], [-0.96, 9.54, 11.43], [-2.87, 11.09, 12.17], [-6.7, 6.43, 13.33], [-4.78, 4.9, 14.11], [-0.96, 9.35, 14.52], [-6.7, 7.91, 15.48], [-2.87, 12.49, 15.86], [-4.78, 6.14, 16.31], [-0.96, 10.71, 16.68], [-6.7, 9.28, 17.64], [-2.87, 13.73, 18.05], [-0.96, 12.2, 18.84], [-4.78, 7.54, 19.99], [-6.65, 9.14, 20.7], [-2.87, 14.1, 21.99], [-4.78, 6.46, 22.37], [-0.98, 10.99, 21.88], [-6.69, 8.06, 22.95], [-2.88, 11.91, 23.21], [-4.52, 6.92, 25.87], [0.04, 10.41, 25.42], [-2.12, 13.31, 25.92], [2.87, 7.65, 6.68], [0.96, 9.11, 7.61], [0.96, 4.52, 7.8], [-8.61, 15.28, 8.69], [-8.61, 10.77, 9.25], [0.96, 7.77, 9.67], [0.96, 3.29, 10.03], [-8.61, 14.03, 10.96], [-8.61, 9.54, 11.43], [-10.52, 11.09, 12.17], [0.96, 6.43, 13.33], [-8.61, 14.21, 14.11], [-8.61, 9.35, 14.52], [0.96, 7.91, 15.48], [0.96, 3.18, 15.86], [-8.61, 15.45, 16.31], [-8.61, 10.71, 16.68], [0.96, 9.28, 17.64], [0.96, 4.42, 18.05], [-8.61, 12.2, 18.84], [2.87, 7.54, 19.99], [0.93, 9.11, 20.7], [0.92, 4.8, 22.06], [-8.61, 15.72, 22.36], [-8.6, 10.86, 22.18], [0.94, 8.08, 22.99], [1.01, 2.65, 23.28], [-8.89, 14.86, 25.8], [-6.45, 9.93, 25.41], [-10.15, 11.7, 25.81], [-0.96, 7.65, 6.68], [-2.86, 9.11, 7.61], [-2.87, 4.52, 7.8], [-0.95, 5.96, 8.69], [-0.96, 1.45, 9.25], [-2.87, 7.77, 9.67], [-2.87, 3.29, 10.03], [-0.95, 4.71, 10.96], [2.87, 9.54, 11.43], [0.96, 11.09, 12.17], [-2.87, 6.43, 13.33], [-0.96, 4.9, 14.11], [2.87, 9.35, 14.52], [-2.87, 7.91, 15.48], [-2.87, 3.18, 15.86], [-0.96, 6.14, 16.31], [-0.96, 1.4, 16.68], [-2.87, 9.28, 17.64], [-2.87, 4.42, 18.05], [-0.96, 2.89, 18.84], [-0.96, 7.54, 19.99], [-2.87, 9.19, 20.72], [-2.88, 4.83, 21.91], [-0.99, 6.49, 22.42], [-0.96, 1.54, 22.39], [-2.88, 8.13, 22.98], [-2.93, 2.74, 23.27], [-1.06, 7.18, 25.7], [2.91, 9.0, 25.44], [-2.36, 4.13, 25.7], [-4.21, 14.32, 36.55], [-7.4, 6.56, 34.38], [-4.21, 14.33, 32.08], [-7.43, 6.59, 29.79], [-4.2, 14.39, 27.37], [-5.7, 16.91, 36.55], [-8.89, 9.15, 34.38], [-5.7, 16.92, 32.08], [-8.87, 9.2, 29.85], [-5.78, 17.1, 27.56], [-6.76, 8.11, 36.55], [-6.12, 9.67, 34.38], [-6.76, 8.12, 32.08], [-6.13, 9.69, 29.81], [-6.84, 8.09, 27.43], [1.53, 9.67, 36.55], [-1.66, 1.91, 34.38], [1.53, 9.67, 32.08], [-1.64, 1.94, 29.9], [1.49, 9.73, 27.74], [-11.01, 10.18, 36.55], [-10.37, 11.74, 34.38], [-11.01, 10.19, 32.08], [-10.36, 11.75, 29.85], [-11.02, 10.22, 27.57], [-8.25, 10.7, 36.55], [-7.61, 12.26, 34.38], [-8.25, 10.71, 32.08], [-7.62, 12.29, 29.82], [-8.26, 10.78, 27.55], [-5.49, 11.22, 36.55], [-4.85, 12.77, 34.38], [-5.48, 11.22, 32.08], [-4.87, 12.82, 29.81], [-5.44, 11.42, 27.53], [0.04, 12.25, 36.55], [-3.15, 4.49, 34.38], [0.05, 12.26, 32.08], [-3.12, 4.49, 29.78], [0.09, 12.33, 27.51], [-1.02, 3.46, 36.55], [-0.38, 5.01, 34.38], [-1.02, 3.46, 32.08], [-0.35, 5.01, 29.81], [-0.93, 3.36, 27.51], [-9.74, 13.29, 36.55], [-9.1, 14.84, 34.38], [-9.73, 13.29, 32.08], [-9.07, 14.88, 29.85], [-9.69, 13.35, 27.56], [-6.97, 13.81, 36.55], [-6.34, 15.36, 34.38], [-6.97, 13.81, 32.08], [-6.34, 15.41, 29.82], [-7.01, 13.94, 27.48], [-5.27, 5.53, 36.55], [-4.63, 7.08, 34.38], [-5.27, 5.53, 32.08], [-4.63, 7.1, 29.85], [-5.29, 5.54, 27.67], [-2.51, 6.04, 36.55], [-1.87, 7.6, 34.38], [-2.51, 6.05, 32.08], [-1.85, 7.56, 29.78], [-2.47, 6.0, 27.36], [0.25, 6.56, 36.55], [0.89, 8.12, 34.38], [0.26, 6.57, 32.08], [0.89, 8.09, 29.87], [0.39, 6.49, 27.5], [-8.46, 16.39, 36.55], [-7.82, 17.95, 34.38], [-8.46, 16.4, 32.08], [-7.82, 17.97, 29.89], [-8.44, 16.47, 27.59], [-4.0, 8.63, 36.55], [-3.36, 10.19, 34.38], [-3.99, 8.64, 32.08], [-3.37, 10.15, 29.85], [-4.06, 8.62, 27.56], [-1.23, 9.15, 36.55], [-0.59, 10.7, 34.38], [-1.23, 9.15, 32.08], [-0.59, 10.68, 29.84], [-1.29, 9.0, 27.4], [-2.72, 11.74, 36.55], [-2.08, 13.29, 34.38], [-2.72, 11.74, 32.08], [-2.09, 13.3, 29.89], [-2.68, 11.75, 27.69]], "largest_force_eV_per_A": 0.065}, "notes_on_the_results": {"warnings": ["The joined cell has rearranged, moving an atom of S in InSbS₃ by 2.9 Å, and another search could end elsewhere.", "The crystals have begun to react or mix, and the values include that. These atoms have lost at least half of their shortest bonds to their own crystal, and are bonded to the other: 4 S of InSbS₃ (from In to Nb), 3 Sb of InSbS₃ (from S to Nb) and 2 S of InSbS₃ (from Sb to Nb)."]}, "run_times": ["structure search with the learned potential PET-MAD and D3 (210 atoms): 507 s on 16 vCPUs (AMD EPYC).", "r²SCAN+rVV10 potentials and edges of a bulk crystal in our DFT code (20 atoms): 7 s on 16 vCPUs (Intel Xeon).", "HSE06 band edges of a bulk crystal in our DFT code (20 atoms): 15 s on 16 vCPUs (AMD EPYC).", "r²SCAN+rVV10 relaxation of a slab in our DFT code, 3 runs (90 to 210 atoms): 69 to 924 s each on 16 vCPUs (AMD EPYC, Intel Xeon).", "r²SCAN+rVV10 single point of a slab in our DFT code (210 atoms): 286 s on 60 vCPUs (Intel Xeon).", "r²SCAN+rVV10 single point of a slab in our DFT code, 2 runs (90 to 120 atoms): 105 to 136 s each on 16 vCPUs (AMD EPYC)."]}